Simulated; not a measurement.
{"material": "amorphous Ge₃₀Te₇₀", "family": "chalcogenide glasses", "design": {"Ge": 30, "As": 0, "Sb": 0, "Si": 0, "Ga": 0, "chalcogens": {"Te": 100}}, "nominal_atomic_percent": {"Ge": 30, "Te": 70.0}, "method": "One small cell of this glass, which a learned potential quenched from the melt. r²SCAN-D3 in the DFT code relaxed the atoms without spin, in a cell whose volume the potential had set, and HSE06 was run on the result. A gap lies between a cell's highest filled and lowest empty levels at Γ. The gap without tail states leaves about four orbitals per hundred atoms out of each band. The formation energy is from the elements' crystals, with no correction. The quench is many orders of magnitude faster than any real melt's, and the glass has no hydrogen or pores, so a deposited film may be denser or lighter. This composition may crystallise or unmix when it is really melted. In tests r²SCAN-D3 lowered the potential's resting cells by 20 to 75 meV/atom, so the potential's structures are approximate.", "check_against_measurements": "None of these values has been checked against measurements.", "atoms_in_the_cell": {"Ge": 24, "Te": 56}, "shows_crystalline_order": false, "formation_energy_ev_per_atom": 0.055, "r2scan_gap_ev": 0.5, "r2scan_gap_without_tail_states_ev": 0.906, "hse06_gap_ev": 0.807, "hse06_gap_without_tail_states_ev": 1.229, "relaxation": {"converged": true, "steps": 11, "energy_change_ev": -2.235, "largest_force_left_ev_per_angstrom": 0.047}, "structure_from_the_learned_potential": {"cubic_cell_side_angstrom": 14.069, "positions_angstrom": {"Ge": [[13.413, 9.902, 2.667], [13.033, 1.569, 4.647], [8.796, 9.163, 3.126], [2.229, 10.806, 13.869], [11.571, 4.478, 12.491], [13.423, 10.288, 8.395], [3.702, 0.231, 2.248], [4.544, 2.512, 13.382], [8.207, 2.42, 12.768], [6.073, 7.388, 8.728], [11.419, 1.291, 6.502], [8.898, 5.032, 9.63], [11.576, 8.694, 6.068], [9.099, 1.542, 5.669], [8.574, 6.453, 5.775], [7.824, 12.914, 8.067], [1.561, 4.967, 12.515], [9.497, 11.765, 6.496], [7.681, 8.366, 7.023], [2.623, 11.107, 10.375], [2.727, 1.702, 4.274], [9.865, 1.084, 2.395], [1.989, 2.145, 10.201], [2.969, 10.933, 3.228]], "Te": [[13.779, 3.182, 13.121], [11.562, 13.068, 7.689], [10.345, 5.121, 0.633], [0.676, 7.306, 13.335], [9.215, 7.221, 11.061], [7.555, 7.98, 1.159], [12.433, 0.842, 2.218], [9.969, 11.145, 1.813], [7.127, 10.046, 5.054], [12.304, 10.917, 4.839], [11.553, 13.552, 13.075], [0.879, 12.006, 1.916], [3.718, 1.281, 8.379], [13.817, 0.864, 9.682], [2.003, 9.621, 5.237], [12.583, 2.896, 8.258], [4.479, 7.051, 5.044], [4.716, 12.659, 4.033], [0.654, 12.231, 11.8], [10.698, 11.718, 11.192], [8.877, 0.205, 0.043], [4.787, 12.542, 10.387], [3.69, 7.356, 7.683], [5.991, 8.561, 11.063], [13.325, 6.141, 1.332], [6.097, 1.867, 11.37], [7.66, 4.577, 0.05], [3.881, 9.046, 1.594], [13.623, 7.794, 7.396], [10.474, 7.204, 4.017], [6.583, 5.222, 4.657], [0.964, 0.106, 5.373], [11.926, 6.636, 11.026], [3.192, 8.678, 11.275], [11.806, 9.449, 0.648], [2.429, 1.051, 12.749], [8.744, 13.492, 4.15], [6.357, 4.812, 9.139], [4.002, 5.034, 13.509], [13.449, 9.796, 11.062], [6.137, 10.387, 0.649], [8.209, 12.847, 10.687], [10.104, 5.0, 7.286], [0.809, 7.8, 3.24], [5.635, 1.902, 1.612], [4.186, 12.763, 13.856], [3.686, 3.108, 6.348], [5.524, 11.664, 7.819], [9.836, 9.44, 8.121], [7.401, 1.417, 7.609], [1.774, 11.373, 7.932], [9.106, 3.252, 3.687], [13.685, 4.103, 4.692], [1.639, 3.688, 2.916], [1.791, 4.75, 9.94], [10.061, 2.855, 10.92]]}}, "structure_relaxed_by_dft": {"cubic_cell_side_angstrom": 14.069, "positions_angstrom": {"Ge": [[13.441, 9.879, 2.791], [13.004, 1.585, 4.575], [8.562, 9.281, 3.246], [2.178, 10.396, 13.823], [11.67, 4.482, 12.468], [13.394, 10.333, 8.43], [3.555, 0.472, 2.419], [4.562, 2.305, 13.376], [8.101, 2.743, 12.532], [6.081, 7.587, 8.757], [11.511, 1.292, 6.506], [8.958, 5.016, 9.507], [11.685, 8.847, 6.085], [9.235, 1.828, 5.684], [8.496, 6.465, 5.892], [7.865, 13.052, 7.892], [1.455, 4.738, 12.603], [9.527, 11.893, 6.242], [7.685, 8.529, 7.013], [2.637, 11.15, 10.253], [2.885, 1.923, 4.466], [9.921, 1.232, 2.421], [1.924, 1.902, 10.244], [3.086, 10.729, 3.253]], "Te": [[13.669, 2.964, 13.208], [11.549, 13.1, 7.691], [10.325, 5.506, 0.441], [0.676, 7.075, 13.519], [9.614, 7.119, 10.892], [7.556, 7.577, 1.649], [12.394, 0.524, 2.264], [9.818, 11.21, 1.933], [6.897, 10.204, 5.139], [12.531, 11.065, 4.944], [11.376, 0.132, 12.758], [1.009, 11.793, 1.926], [3.678, 1.026, 8.461], [13.671, 0.71, 9.824], [2.1, 9.425, 5.255], [12.835, 2.837, 8.166], [4.613, 6.935, 5.08], [4.747, 12.592, 3.823], [0.678, 11.994, 11.823], [10.591, 11.938, 11.42], [8.833, 0.552, 0.038], [4.847, 12.351, 10.689], [3.744, 7.123, 7.723], [5.775, 8.621, 11.126], [13.202, 5.873, 1.385], [6.039, 1.882, 11.243], [7.554, 4.987, 13.536], [3.877, 8.756, 1.619], [13.613, 7.768, 7.441], [10.37, 7.463, 4.184], [6.576, 5.041, 4.836], [1.014, 0.21, 5.192], [12.211, 6.316, 10.602], [3.009, 8.595, 11.006], [11.662, 9.464, 0.906], [2.31, 1.012, 12.77], [8.47, 13.9, 4.071], [6.438, 5.003, 8.965], [3.697, 4.714, 13.912], [13.618, 9.529, 11.021], [6.113, 10.007, 0.612], [8.253, 13.097, 10.523], [10.284, 5.068, 7.217], [0.822, 7.773, 3.357], [5.82, 1.662, 1.515], [4.227, 12.21, 13.818], [3.482, 3.169, 6.752], [5.435, 12.003, 7.803], [9.934, 9.662, 7.956], [7.361, 1.6, 7.467], [1.698, 11.575, 7.917], [9.559, 3.526, 3.636], [13.506, 4.139, 4.551], [1.726, 3.844, 3.077], [1.87, 4.543, 10.042], [10.112, 2.886, 10.785]]}}, "run_times": ["a learned potential's quench at 0.5 K/ps in LAMMPS, 4 melts to a run, 4 runs (400 atoms): 4,807 to 5,590 s each on 4 vCPUs (AMD EPYC).", "a learned potential's quench of 6 small cells in LAMMPS (80 atoms): 298 s on 4 vCPUs (AMD EPYC).", "r²SCAN-D3 relaxation, 6 runs (80 atoms): 121 to 449 s each on 16 vCPUs (AMD EPYC, Intel Xeon).", "r²SCAN-D3 single point, 6 runs (80 atoms): 13 to 29 s each on 16 vCPUs (AMD EPYC, Intel Xeon).", "HSE06 single point, 6 runs (80 atoms): 31 to 78 s each on 16 vCPUs (AMD EPYC, Intel Xeon)."]}